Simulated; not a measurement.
{"formula": "Sc3Zr2", "space_group": "C2/c", "property": "Bader charges", "method": {"name": "r²SCAN, with Bader's analysis of the density", "program": "our DFT code", "known_error": "In our tests on over 100 crystals, our DFT code's and VASP's mean charges of an element differed by 0.01 e in the median, and by about 0.3 e at most, in perchlorates, where our DFT code's match a calculation with all the electrons."}, "notes": ["A Bader charge is not an oxidation state: in a salt it's usually smaller, and in an alloy it also counts how the atoms share the space.", "Our own script averages the atoms' charges, and gives any maximum of the density on a bond between two like atoms of a non-metal or metalloid to those atoms.", "Electrons between the atoms, as in an electride, count as an atom's unless the density has a maximum there."], "caution": "The crystal's structure or ground state is in some doubt; see the notes after the results.", "values": {"mean_charges_e": {"Sc": 1.0, "Zr": -1.51}, "mean_basin_volumes_Å3": {"Sc": 15.6, "Zr": 36.6}}, "structure": {"cell": {"a": 10.728, "b": 5.723, "c": 8.343, "beta": 110.36}, "sites": [["Sc", "4e", 0, 0.1634, 0.25], ["Sc", "8f", 0.1983, 0.1655, 0.6507], ["Zr", "8f", 0.0987, 0.3314, 0.9484]], "relaxed_in": "r²SCAN", "starting_structure": "a guess, made by putting other elements into another crystal's structure, and relaxing or resizing it with learned potentials"}, "ground_state": {"method": "r²SCAN", "program": "our DFT code", "energy_above_hull_meV_per_atom": 19, "magnetic_order": "none"}, "notes_on_the_results": {"notes": ["The remaining notes are on the crystal's structure and ground state.", "Learned potentials relaxed some other structures of this formula and put them higher, and DFT didn't calculate them, so one may still be lower."]}, "run_times": {"this_property": ["Our DFT code, r²SCAN single point with Bader charges (10 atoms, 400 k-points): 19 s on 16 vCPUs (AMD EPYC)."]}}